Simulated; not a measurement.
{"series": "Wet etching by water, helped by NH₃, with 3 further water molecules: Si(SiH₃)–SiH₃, with H or OH on the centre", "what_changes": "the number of OH groups on the centre", "about": "These values are gathered from the members' own records, and the series may have further members that aren't given here. A pair of members is compared in the methods that have both. The methods disagree on it if two put it in opposite orders, each by more than any stated margin, and it's otherwise too close to tell if one is within that margin. Signs are counted likewise. A percentage is null where the mean size is within the margin. Agreement between methods doesn't show that they're right.", "quantities": [{"quantity": "the free-energy barrier at 25 °C, in kJ/mol, as the largest rise from the separate reactants, their complex or an intermediate", "methods_and_checks": ["Each cluster is a free molecule, whose name gives the bond that breaks after a dash, or as atoms 1 and 2 of its SMILES, and one step's rate isn't a film's etch rate. The functionals' values are def2-TZVPD single points by PySCF 2.15.1, in SMD water unless another continuum is named, on B3LYP-D4's structures, which a learned potential proposed, and with B3LYP-D4's vibrations. Any CCSD(T) is Psi4 1.11's DLPNO, with MP2's correction to the basis limit and ωB97M-V's solvation. The separate reactants are the cluster alone, and the etchant with its waters, each at 1 mol/L but for water, which is pure. Every method's barrier is along the path whose top is the lowest found by ωB97M-V, though it may start from a minimum beside that path, and every method's highest free energy is on that same path, which needn't be the lowest by the other methods. These calculations missed their check against measurements. ωB97M-V's barriers are 13 kJ/mol (17%) off on average for molecules in water, and order 49 of 53 clearly different pairs rightly, but its differences are about as far off as the measured ones are large. Against films' etch rates it's 27 kJ/mol (30%) off for Si, Ge and their compounds, and 44 (54%) too low for metals' oxides. It orders only 24 of 35 clear pairs of films rightly, and wrongly makes nitride faster than silica in dilute HF, and Ge slower than Si in H₂O₂.", "Water's own path also runs in such a bath, so a barrier above water's doesn't mean that this etchant slows the step."], "members": [{"member": "SiH₂(SiH₃)–SiH₃", "note": "Associative.", "ωB97M-V": 85.0, "PBE0-D3(BJ)": 81.7, "r²SCAN-D4": 83.2, "LC-ωPBE-D3(BJ)": 92.8, "CCSD(T)": 100.4, "ωB97M-V in C-PCM": 90.6}, {"member": "SiH(SiH₃)(OH)–SiH₃", "note": "Associative.", "ωB97M-V": 51.8, "PBE0-D3(BJ)": 53.1, "r²SCAN-D4": 51.8, "LC-ωPBE-D3(BJ)": 66.2, "CCSD(T)": 64.7, "ωB97M-V in C-PCM": 52.4}, {"member": "Si(SiH₃)(OH)₂–SiH₃", "note": "Associative.", "ωB97M-V": 51.8, "PBE0-D3(BJ)": 48.3, "r²SCAN-D4": 43.6, "LC-ωPBE-D3(BJ)": 52.5, "ωB97M-V in C-PCM": 53.9}], "agreement": {"margin": 4.0, "all methods": {"on_each_member's_sign": {"agree": 3, "disagree": 0}, "on_each_pair's_order": {"agree": 2, "disagree": 0, "too_close_to_tell": 1}}, "PBE0-D3(BJ) against ωB97M-V": {"on_each_member's_sign": {"agree": 3, "disagree": 0}, "on_each_pair's_order": {"agree": 2, "disagree": 0, "too_close_to_tell": 1}, "mean_difference": -1.83, "mean_absolute_difference_as_percent_of_the_mean_size": 4.3, "mean_absolute_difference_in_changes_between_members_as_percent_of_their_mean_size": 14.5}, "r²SCAN-D4 against ωB97M-V": {"on_each_member's_sign": {"agree": 3, "disagree": 0}, "on_each_pair's_order": {"agree": 2, "disagree": 0, "too_close_to_tell": 1}, "mean_difference": -3.33, "mean_absolute_difference_as_percent_of_the_mean_size": 5.3, "mean_absolute_difference_in_changes_between_members_as_percent_of_their_mean_size": 24.7}, "LC-ωPBE-D3(BJ) against ωB97M-V": {"on_each_member's_sign": {"agree": 3, "disagree": 0}, "on_each_pair's_order": {"agree": 2, "disagree": 0, "too_close_to_tell": 1}, "mean_difference": 7.63, "mean_absolute_difference_as_percent_of_the_mean_size": 12.1, "mean_absolute_difference_in_changes_between_members_as_percent_of_their_mean_size": 41.3}, "ωB97M-V in C-PCM against ωB97M-V": {"on_each_member's_sign": {"agree": 3, "disagree": 0}, "on_each_pair's_order": {"agree": 2, "disagree": 0, "too_close_to_tell": 1}, "mean_difference": 2.77, "mean_absolute_difference_as_percent_of_the_mean_size": 4.4, "mean_absolute_difference_in_changes_between_members_as_percent_of_their_mean_size": 15.1}, "CCSD(T) against ωB97M-V": {"on_each_member's_sign": {"agree": 2, "disagree": 0}, "on_each_pair's_order": {"agree": 1, "disagree": 0}, "mean_difference": 14.2, "mean_absolute_difference_as_percent_of_the_mean_size": 20.7, "mean_absolute_difference_in_changes_between_members_as_percent_of_their_mean_size": 7.5}}}, {"quantity": "the path's highest free energy above the separate reactants at 25 °C, in kJ/mol", "methods_and_checks": ["Each cluster is a free molecule, whose name gives the bond that breaks after a dash, or as atoms 1 and 2 of its SMILES, and one step's rate isn't a film's etch rate. The functionals' values are def2-TZVPD single points by PySCF 2.15.1, in SMD water unless another continuum is named, on B3LYP-D4's structures, which a learned potential proposed, and with B3LYP-D4's vibrations. Any CCSD(T) is Psi4 1.11's DLPNO, with MP2's correction to the basis limit and ωB97M-V's solvation. The separate reactants are the cluster alone, and the etchant with its waters, each at 1 mol/L but for water, which is pure. Every method's barrier is along the path whose top is the lowest found by ωB97M-V, though it may start from a minimum beside that path, and every method's highest free energy is on that same path, which needn't be the lowest by the other methods. These calculations missed their check against measurements. ωB97M-V's barriers are 13 kJ/mol (17%) off on average for molecules in water, and order 49 of 53 clearly different pairs rightly, but its differences are about as far off as the measured ones are large. Against films' etch rates it's 27 kJ/mol (30%) off for Si, Ge and their compounds, and 44 (54%) too low for metals' oxides. It orders only 24 of 35 clear pairs of films rightly, and wrongly makes nitride faster than silica in dilute HF, and Ge slower than Si in H₂O₂.", "Water's own path also runs in such a bath, so a barrier above water's doesn't mean that this etchant slows the step."], "members": [{"member": "SiH₂(SiH₃)–SiH₃", "ωB97M-V": 85.0, "PBE0-D3(BJ)": 81.7, "r²SCAN-D4": 83.2, "LC-ωPBE-D3(BJ)": 92.8, "CCSD(T)": 100.4, "ωB97M-V in C-PCM": 90.6}, {"member": "SiH(SiH₃)(OH)–SiH₃", "ωB97M-V": 51.8, "PBE0-D3(BJ)": 53.1, "r²SCAN-D4": 51.8, "LC-ωPBE-D3(BJ)": 66.2, "CCSD(T)": 64.7, "ωB97M-V in C-PCM": 52.4}, {"member": "Si(SiH₃)(OH)₂–SiH₃", "ωB97M-V": 51.8, "PBE0-D3(BJ)": 48.3, "r²SCAN-D4": 43.6, "LC-ωPBE-D3(BJ)": 52.5, "ωB97M-V in C-PCM": 53.9}], "agreement": {"margin": 4.0, "all methods": {"on_each_member's_sign": {"agree": 3, "disagree": 0}, "on_each_pair's_order": {"agree": 2, "disagree": 0, "too_close_to_tell": 1}}, "PBE0-D3(BJ) against ωB97M-V": {"on_each_member's_sign": {"agree": 3, "disagree": 0}, "on_each_pair's_order": {"agree": 2, "disagree": 0, "too_close_to_tell": 1}, "mean_difference": -1.83, "mean_absolute_difference_as_percent_of_the_mean_size": 4.3, "mean_absolute_difference_in_changes_between_members_as_percent_of_their_mean_size": 14.5}, "r²SCAN-D4 against ωB97M-V": {"on_each_member's_sign": {"agree": 3, "disagree": 0}, "on_each_pair's_order": {"agree": 2, "disagree": 0, "too_close_to_tell": 1}, "mean_difference": -3.33, "mean_absolute_difference_as_percent_of_the_mean_size": 5.3, "mean_absolute_difference_in_changes_between_members_as_percent_of_their_mean_size": 24.7}, "LC-ωPBE-D3(BJ) against ωB97M-V": {"on_each_member's_sign": {"agree": 3, "disagree": 0}, "on_each_pair's_order": {"agree": 2, "disagree": 0, "too_close_to_tell": 1}, "mean_difference": 7.63, "mean_absolute_difference_as_percent_of_the_mean_size": 12.1, "mean_absolute_difference_in_changes_between_members_as_percent_of_their_mean_size": 41.3}, "ωB97M-V in C-PCM against ωB97M-V": {"on_each_member's_sign": {"agree": 3, "disagree": 0}, "on_each_pair's_order": {"agree": 2, "disagree": 0, "too_close_to_tell": 1}, "mean_difference": 2.77, "mean_absolute_difference_as_percent_of_the_mean_size": 4.4, "mean_absolute_difference_in_changes_between_members_as_percent_of_their_mean_size": 15.1}, "CCSD(T) against ωB97M-V": {"on_each_member's_sign": {"agree": 2, "disagree": 0}, "on_each_pair's_order": {"agree": 1, "disagree": 0}, "mean_difference": 14.2, "mean_absolute_difference_as_percent_of_the_mean_size": 20.7, "mean_absolute_difference_in_changes_between_members_as_percent_of_their_mean_size": 7.5}}}]}